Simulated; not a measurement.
{"material": "Immm Sr₂PdO₃(001) on P6₃/mmc GaS(0001)", "family": "junctions of semiconductors and insulators", "design": {"substrate": "GaS", "film": "Sr2PdO3", "fit": 1}, "method": "One abrupt interface between two stoichiometric slabs in vacuum, at 0 K, with the film strained to the substrate. Indices are on the axes of each space group's standard setting. Each crystal was relaxed beforehand in r²SCAN+rVV10 in VASP. The learned potential PET-MAD ranked its faces and endings, and with D3 chose the arrangement, and but for magnetic metals and some other magnets set the film's thinning and inner displacements and each slab's far face, which DFT holds as they are. r²SCAN+rVV10 in our DFT code (PAW, 480 eV, dipole correction) relaxed up to 6 Å on each side of the interface, and the same atoms of each slab alone, for up to three pairs of endings. The values are those of the pair with the highest work of separation less the cost of its two cuts, which is the potential's less what the bare slabs gain in DFT. Band edges are those of the unstrained bulk crystals in HSE06, plus any spin–orbit shift from r²SCAN in VASP, lined up by the atoms' potentials in each slab's middle, and followed to the interface along any field there.", "check_against_measurements": {"summary": "The valence offsets were compared with published measurements on 103 pairs, whatever face was measured, and the conduction offsets on 40, many of them derived from measured gaps. They were 0.91 and 0.93 eV off (root mean square). Half of the valence offsets were within 0.38 eV, but 19 missed by over 1 eV, and the worst by 3.9 eV. Sorted afterwards, those with a face that is said to be made neutral by a partly filled plane, or with a warning of a field, did no better than predicting no change, and those with a gap of over 6 eV were about 1.2 eV off. The work and the dipole are unchecked. About a fifth of the library was added after this comparison: most of its magnets, ordered alloys and semimetals, every crystal of over 24 atoms, and those with Pr, Nd or a noble gas.", "properties": {"valence offset": {"bar": "missed, with a mean error in a change of 0.92 eV, against a bar of 0.35 and 1.76 for predicting no change", "least_change_taken_as_resolved": "0.95 eV"}, "conduction offset": {"bar": "missed, with a mean error in a change of 0.70 eV, against a bar of 0.35 and 1.42 for predicting no change", "least_change_taken_as_resolved": "0.95 eV"}}}, "known_limit": "Our DFT code often warns that a k-mesh, which is shifted off Γ, lacks the crystal's symmetry. For 107 bulk crystals with that warning, the HSE06 gaps were within 0.1 eV of VASP's. Its effect on the slabs is untested.", "warnings": ["Nothing tests how far the two crystals would react in time, or whether this interface could be grown. Other faces, endings or oxygen contents can give very different values."], "caution": "Some of these results are doubtful; see the notes after them.", "substrate": {"formula": "GaS", "space_group": "P6_3/mmc", "lattice_lengths_A": [3.578, 3.578, 15.471], "face": "(0001)", "cells_in_the_ending": 1, "outer_planes_before_relaxing": "S, Ga at 1.1 Å", "on_the_relaxed_bare_face": "each element's outermost atom lies at a depth of 0.0 Å for S and 1.1 Å for Ga", "hse06_gap_eV": 2.28, "r2scan_rvv10_gap_without_spin_orbit_coupling_eV": 1.82, "spin_orbit_coupling_included": true, "bare_ionisation_energy_eV": 6.06, "bare_electron_affinity_eV": 3.79}, "film": {"formula": "Sr2PdO3", "space_group": "Immm", "lattice_lengths_A": [3.518, 3.992, 12.779], "face": "(001)", "cells_in_the_ending": 1, "outer_planes_before_relaxing": "SrO, PdO at 2.0 Å", "on_the_relaxed_bare_face": "each element's outermost atom lies at a depth of 0.0 Å for O, 0.2 Å for Sr and 2.0 Å for Pd", "note": "The lattice lengths are the unstrained crystal's, and the bare levels the strained film's.", "hse06_gap_eV": 2.03, "r2scan_rvv10_gap_without_spin_orbit_coupling_eV": 0.57, "spin_orbit_coupling_included": true, "bare_ionisation_energy_eV": 4.03, "bare_electron_affinity_eV": 2.0}, "fit": "3 cells of Sr₂PdO₃(001) on 4 of GaS(0001), with [100] along [11-20], in 44.4 Å² and 120 atoms; the film is strained by +3.5% and +1.7% in the plane and −0.9% along its normal", "values": {"valence_offset_eV": 1.26, "conduction_offset_eV": 1.01, "work_of_separation_J_per_m2": 0.36, "shortest_distance_across_A": 3.1, "interface_dipole_eV": -0.78, "alignment": "staggered (type II), with the lower conduction edge in GaS and the higher valence edge in Sr₂PdO₃"}, "standard_errors": {"valence_offset_eV": 0.2, "conduction_offset_eV": 0.2, "interface_dipole_eV": 0.2}, "definitions": {"valence_offset_eV": "The film's valence edge less the substrate's.", "conduction_offset_eV": "The film's conduction edge less the substrate's.", "work_of_separation_J_per_m2": "The energy to part the interface into two relaxed slabs, with the film still strained.", "shortest_distance_across_A": "The shortest distance between an atom of the substrate and one of the film.", "interface_dipole_eV": "How far joining raises the film's levels against the substrate's, from where a common vacuum level puts them.", "standard_errors": "Rough allowances for tied endings, a field in a slab, charge in r²SCAN's bands or a semimetal's gap on the k-mesh. They aren't statistical, and leave out the method's own error."}, "search": ["the learned potential PET-MAD, with D3's dispersion, relaxed 32 placings, and has a work of separation of 0.52 J/m² for this one", "GaS ends, before relaxing and in one cell of its face, in S, Ga at 1.1 Å", "Sr₂PdO₃ ends, before relaxing and in one cell of its face, in SrO, PdO at 2.0 Å"], "other_endings": [], "bonding": "shortest distance across 3.10 Å (O–S, the film's atom first); contacts within 1.17 times their covalent radii and 0.7 Å of both atoms' shortest: Sr–S 6.8 per nm² at 3.32–3.39 Å", "structure": {"cell_A": [[3.578, 0.0, 0.0], [0.0, 12.396, 0.0], [0.0, 0.0, 60.48]], "symbols": "S Ga Ga S S Ga Ga S S Ga Ga S S Ga Ga S S Ga Ga S S Ga Ga S S Ga Ga S S Ga Ga S S Ga Ga S S Ga Ga S S Ga Ga S S Ga Ga S O Sr Pd O Sr O O Sr Pd O Sr O O Sr Pd O Sr O O Sr Pd O Sr O O Sr Pd O Sr O O Sr Pd O Sr O O Sr Pd O Sr O O Sr Pd O Sr O O Sr Pd O Sr O O Sr Pd O Sr O O Sr Pd O Sr O O Sr Pd O Sr O", "substrate_atoms": 48, "positions_from_the_learned_potential_A": [[0.0, 2.07, 7.19], [1.79, 1.04, 8.27], [1.79, 1.03, 10.71], [0.0, 2.07, 11.79], [1.79, 1.03, 14.94], [0.0, 2.07, 16.01], [0.0, 2.07, 18.45], [1.79, 1.03, 19.52], [0.0, 2.07, 22.68], [1.79, 1.03, 23.75], [1.79, 1.01, 26.2], [0.0, 2.07, 27.29], [1.79, 5.17, 7.19], [3.58, 4.13, 8.27], [0.0, 4.13, 10.71], [1.79, 5.16, 11.79], [0.0, 4.13, 14.94], [1.79, 5.16, 16.01], [1.79, 5.16, 18.45], [0.0, 4.13, 19.52], [1.79, 5.16, 22.68], [3.58, 4.13, 23.75], [3.58, 4.15, 26.21], [1.78, 5.2, 27.29], [0.0, 8.27, 7.19], [1.79, 7.23, 8.27], [1.79, 7.23, 10.71], [0.0, 8.26, 11.79], [1.79, 7.23, 14.94], [0.0, 8.26, 16.01], [0.0, 8.26, 18.45], [1.79, 7.23, 19.52], [0.0, 8.26, 22.68], [1.79, 7.23, 23.74], [1.81, 7.25, 26.17], [0.03, 8.26, 27.28], [1.79, 11.37, 7.19], [3.58, 10.33, 8.27], [0.0, 10.33, 10.71], [1.79, 11.36, 11.79], [0.0, 10.33, 14.94], [1.79, 11.36, 16.01], [1.79, 11.36, 18.45], [0.0, 10.33, 19.52], [1.79, 11.36, 22.68], [3.58, 10.33, 23.74], [0.0, 10.31, 26.17], [1.78, 11.33, 27.28], [1.04, 6.21, 53.29], [2.82, 8.27, 53.13], [1.04, 6.2, 51.27], [1.03, 4.14, 51.33], [2.82, 4.14, 49.42], [1.04, 6.2, 49.23], [2.83, 4.14, 46.99], [1.04, 6.21, 46.81], [2.83, 4.14, 44.95], [2.82, 6.21, 44.95], [1.04, 6.21, 43.09], [2.83, 4.14, 42.91], [1.04, 6.21, 40.65], [2.82, 8.27, 40.48], [1.04, 6.21, 38.62], [1.03, 4.14, 38.62], [2.82, 4.14, 36.76], [1.04, 6.21, 36.58], [2.82, 8.27, 34.34], [1.02, 6.21, 34.14], [2.79, 8.27, 32.3], [2.8, 6.2, 32.22], [1.01, 6.18, 30.37], [2.75, 8.28, 30.31], [1.04, 2.08, 53.29], [2.82, 4.13, 53.13], [1.04, 2.07, 51.27], [1.03, 0.01, 51.33], [2.82, 0.01, 49.42], [1.04, 2.07, 49.23], [2.83, 0.01, 46.99], [1.04, 2.07, 46.81], [2.83, 0.01, 44.95], [2.82, 2.07, 44.95], [1.04, 2.07, 43.09], [2.83, 0.01, 42.91], [1.04, 2.07, 40.65], [2.82, 4.14, 40.48], [1.04, 2.07, 38.62], [1.03, 0.01, 38.62], [2.82, 0.01, 36.76], [1.04, 2.07, 36.58], [2.82, 4.14, 34.34], [1.07, 2.07, 34.14], [2.83, 4.14, 32.3], [2.93, 2.07, 32.25], [1.08, 2.06, 30.39], [2.83, 4.13, 30.31], [1.04, 10.34, 53.29], [2.82, 0.0, 53.13], [1.04, 10.34, 51.27], [1.03, 8.27, 51.33], [2.82, 8.27, 49.42], [1.04, 10.34, 49.23], [2.83, 8.27, 46.99], [1.04, 10.34, 46.81], [2.83, 8.27, 44.95], [2.82, 10.34, 44.95], [1.04, 10.34, 43.09], [2.83, 8.27, 42.91], [1.04, 10.34, 40.65], [2.82, 0.01, 40.48], [1.04, 10.34, 38.62], [1.03, 8.27, 38.62], [2.82, 8.27, 36.76], [1.04, 10.34, 36.58], [2.82, 0.0, 34.34], [1.01, 10.34, 34.14], [2.82, 0.01, 32.3], [2.78, 10.34, 32.23], [1.0, 10.33, 30.38], [2.83, 0.02, 30.31]], "relaxed_positions_A": [[0.0, 2.07, 7.19], [1.79, 1.04, 8.27], [1.79, 1.03, 10.71], [0.0, 2.07, 11.79], [1.79, 1.03, 14.94], [0.0, 2.07, 16.01], [0.0, 2.07, 18.45], [1.79, 1.03, 19.52], [0.0, 2.07, 22.68], [1.79, 1.03, 23.75], [1.78, 1.01, 26.2], [-0.0, 2.07, 27.27], [1.79, 5.17, 7.19], [3.58, 4.13, 8.27], [0.0, 4.13, 10.71], [1.79, 5.16, 11.79], [0.0, 4.13, 14.94], [1.79, 5.16, 16.01], [1.79, 5.16, 18.45], [0.0, 4.13, 19.52], [1.79, 5.16, 22.68], [3.58, 4.13, 23.75], [3.58, 4.15, 26.2], [1.78, 5.19, 27.27], [0.0, 8.27, 7.19], [1.79, 7.23, 8.27], [1.79, 7.23, 10.71], [0.0, 8.26, 11.79], [1.79, 7.23, 14.94], [0.0, 8.26, 16.01], [0.0, 8.26, 18.45], [1.79, 7.23, 19.52], [0.0, 8.26, 22.68], [1.79, 7.23, 23.74], [1.8, 7.25, 26.17], [0.02, 8.26, 27.27], [1.79, 11.37, 7.19], [3.58, 10.33, 8.27], [0.0, 10.33, 10.71], [1.79, 11.36, 11.79], [0.0, 10.33, 14.94], [1.79, 11.36, 16.01], [1.79, 11.36, 18.45], [0.0, 10.33, 19.52], [1.79, 11.36, 22.68], [3.58, 10.33, 23.74], [0.0, 10.31, 26.17], [1.78, 11.34, 27.27], [1.03, 6.21, 53.26], [2.82, 8.26, 53.1], [1.03, 6.2, 51.24], [1.03, 4.14, 51.3], [2.81, 4.14, 49.38], [1.03, 6.2, 49.2], [2.82, 4.14, 46.95], [1.03, 6.2, 46.78], [2.82, 4.14, 44.92], [2.82, 6.2, 44.92], [1.03, 6.2, 43.06], [2.82, 4.14, 42.88], [1.03, 6.2, 40.62], [2.82, 8.27, 40.44], [1.03, 6.2, 38.58], [1.03, 4.14, 38.58], [2.82, 4.14, 36.72], [1.03, 6.2, 36.55], [2.82, 8.27, 34.31], [1.02, 6.2, 34.12], [2.8, 8.27, 32.26], [2.8, 6.2, 32.22], [1.02, 6.19, 30.41], [2.76, 8.27, 30.25], [1.03, 2.07, 53.26], [2.82, 4.13, 53.1], [1.03, 2.07, 51.24], [1.03, 0.0, 51.3], [2.81, 0.0, 49.38], [1.03, 2.07, 49.2], [2.82, 0.01, 46.95], [1.03, 2.07, 46.78], [2.82, 0.01, 44.92], [2.82, 2.07, 44.92], [1.03, 2.07, 43.06], [2.82, 0.01, 42.88], [1.03, 2.07, 40.62], [2.82, 4.14, 40.44], [1.03, 2.07, 38.58], [1.03, 0.01, 38.58], [2.82, 0.01, 36.72], [1.03, 2.07, 36.55], [2.82, 4.14, 34.31], [1.06, 2.07, 34.13], [2.82, 4.14, 32.26], [2.89, 2.07, 32.23], [1.07, 2.07, 30.41], [2.83, 4.13, 30.25], [1.03, 10.34, 53.26], [2.82, 0.0, 53.1], [1.03, 10.33, 51.24], [1.03, 8.27, 51.3], [2.81, 8.27, 49.38], [1.03, 10.33, 49.2], [2.82, 8.27, 46.95], [1.03, 10.34, 46.78], [2.82, 8.27, 44.92], [2.82, 10.34, 44.92], [1.03, 10.34, 43.06], [2.82, 8.27, 42.88], [1.03, 10.34, 40.62], [2.82, 0.01, 40.44], [1.03, 10.34, 38.58], [1.03, 8.27, 38.58], [2.82, 8.27, 36.72], [1.03, 10.34, 36.55], [2.82, 0.0, 34.31], [1.01, 10.34, 34.12], [2.82, 0.01, 32.26], [2.79, 10.34, 32.22], [1.01, 10.34, 30.41], [2.83, 0.01, 30.25]], "largest_force_eV_per_A": 0.016}, "notes_on_the_results": {"warnings": ["In r²SCAN's narrower gaps the two crystals' bands overlap, so charge that passes between them may make the offsets too small."]}, "run_times": ["structure search with the learned potential PET-MAD and D3 (120 atoms): 151 s on 16 vCPUs (AMD EPYC).", "r²SCAN+rVV10 potentials and edges of a bulk crystal in our DFT code, 2 runs (6 to 8 atoms): 5 s each on 16 vCPUs (AMD EPYC).", "HSE06 band edges of a bulk crystal in our DFT code, 2 runs (6 to 8 atoms): 5 to 12 s each on 16 vCPUs (AMD EPYC).", "r²SCAN+rVV10 relaxation of a slab in our DFT code, 3 runs (48 to 120 atoms): 36 to 728 s each on 16 vCPUs (AMD EPYC).", "r²SCAN+rVV10 single point of a slab in our DFT code, 3 runs (48 to 120 atoms): 20 to 327 s each on 16 vCPUs (AMD EPYC, Intel Xeon)."]}